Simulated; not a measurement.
{"material": "Im-3m Mo(110) on Fd-3m La₂Hf₂O₇(110)", "family": "metals on semiconductors and insulators", "design": {"substrate": "La2Hf2O7", "film": "Mo", "fit": 1}, "method": "One abrupt interface between two stoichiometric slabs in vacuum, at 0 K, with the film strained to the substrate. Indices are on the axes of each space group's standard setting. Each crystal was relaxed beforehand in r²SCAN+rVV10 in VASP. The learned potential PET-MAD ranked its faces and endings, and with D3 chose the arrangement, and but for magnetic metals and some other magnets set the film's thinning and inner displacements and each slab's far face, which DFT holds as they are. r²SCAN+rVV10 in our DFT code (PAW, 480 eV, dipole correction) relaxed up to 6 Å on each side of the interface, and the same atoms of each slab alone, for up to three pairs of endings. The values are those of the pair with the highest work of separation less the cost of its two cuts, which is the potential's less what the bare slabs gain in DFT. Band edges are those of the unstrained bulk crystals in HSE06, plus any spin–orbit shift from r²SCAN in VASP, lined up by the atoms' potentials in each slab's middle, and followed to the interface along any field there.", "check_against_measurements": {"summary": "The barriers were compared with published measurements on 249 pairs, whatever face was measured and with a pair's two barriers related by its measured gap, and were 0.45 eV off for electrons and 0.53 for holes (root mean square), with the largest misses on wide gaps. Their differences between two substrates under one metal beat predicting none, though for electrons only narrowly without the gaps of over 5 eV, but those between two metals on one substrate didn't: they were 0.44 eV off against 0.38, though 70% of those measured at 0.2 eV or more had the right sign. The works were compared with those of 62 pairs, mostly from liquid drops on ceramics or glass and then raised by 28% (the median by which the solid metals' calculated surface energies exceed their liquids' measured surface tensions), and were 0.76 J/m² too high on average, most of all on nitrides, SiC and diamond, and their differences were worse than predicting none (1.04 against 0.54 J/m²). The dipole is unchecked. Where two metals' barriers were calculated to differ by 0.65 eV or more, the measured difference was typically a third of that, so a ranking of metals is the calculation's, and may not hold in real contacts. The 25 electron barriers that were calculated at 0.6 eV or less, with 1.5 eV or more for holes, were 0.5 eV too low on average. About a fifth of the library was added after this comparison: most of its magnets, ordered alloys and semimetals, every crystal of over 24 atoms, and those with Pr, Nd or a noble gas. Eleven electron barriers with those metals, seven of them Cr's, were then 0.77 eV off, or 0.43 without Cr on BN, which was 2.2 eV too low. Three more were stopped unfinished.", "properties": {"electron barrier": {"bar": "missed, with an error in a change of substrate of 0.63 eV, against a bar of 0.40 and 1.31 for predicting no change", "least_change_taken_as_resolved": "0.65 eV"}, "hole barrier": {"bar": "missed, with an error in a change of substrate of 0.80 eV, against a bar of 0.40 and 1.71 for predicting no change", "least_change_taken_as_resolved": "0.8 eV"}}, "failed": {"a barrier's change between two metals on one substrate": "an error of 0.44 eV, against a bar of 0.40 and 0.38 for predicting no change", "work of separation": "an error in a change of 1.04 J/m², against a bar of 0.45 and 0.54 for predicting no change"}}, "warnings": ["Nothing tests how far the two crystals would react in time, or whether this interface could be grown. Other faces, endings or oxygen contents can give very different values."], "caution": "Some of these results are doubtful; see the notes after them.", "substrate": {"formula": "La2Hf2O7", "space_group": "Fd-3m", "lattice_lengths_A": [10.736, 10.736, 10.736], "face": "(110)", "cells_in_the_ending": 1, "outer_planes_before_relaxing": "O₂, LaHf at 0.3 Å, O₂ at 0.7 Å, La₂Hf₂O₆ at 2.2 Å (the cut goes through a plane of O₄, and leaves it partly filled, with O₂)", "on_the_relaxed_bare_face": "each element's outermost atom lies at a depth of 0.0 Å for O, 0.2 Å for La and 0.3 Å for Hf", "hse06_gap_eV": 5.9, "r2scan_rvv10_gap_without_spin_orbit_coupling_eV": 4.76, "spin_orbit_coupling_included": true, "bare_ionisation_energy_eV": 6.66, "bare_electron_affinity_eV": 0.76}, "film": {"formula": "Mo", "space_group": "Im-3m", "lattice_lengths_A": [3.149, 3.149, 3.149], "face": "(110)", "cells_in_the_ending": 1, "outer_planes_before_relaxing": "Mo, Mo at 2.2 Å", "note": "The lattice lengths are the unstrained crystal's, and the bare levels the strained film's.", "bare_work_function_eV": 4.76}, "fit": "12 cells of Mo(110) on 1 of La₂Hf₂O₇(110), with [1-12] along [1-10], in 81.5 Å² and 182 atoms; the film is strained by −1.6% and −1.6% in the plane and +1.1% along its normal", "values": {"electron_barrier_eV": 2.15, "hole_barrier_eV": 3.76, "work_of_separation_J_per_m2": 1.09, "shortest_distance_across_A": 2.04, "interface_dipole_eV": 1.85}, "standard_errors": {}, "definitions": {"electron_barrier_eV": "The substrate's conduction edge less the Fermi level.", "hole_barrier_eV": "The Fermi level less the substrate's valence edge.", "work_of_separation_J_per_m2": "The energy to part the interface into two relaxed slabs, with the film still strained.", "shortest_distance_across_A": "The shortest distance between an atom of the substrate and one of the film.", "interface_dipole_eV": "How far joining raises the film's levels against the substrate's, from where a common vacuum level puts them."}, "search": ["the learned potential PET-MAD, with D3's dispersion, relaxed 32 placings, and has a work of separation of 1.01 J/m² for this one", "La₂Hf₂O₇ ends, before relaxing and in one cell of its face, in O₂, LaHf at 0.3 Å, O₂ at 0.7 Å, La₂Hf₂O₆ at 2.2 Å (the cut goes through a plane of O₄, and leaves it partly filled, with O₂)"], "other_endings": [], "bonding": "shortest distance across 2.04 Å (Mo–O, the film's atom first); contacts within 1.17 times their covalent radii and 0.7 Å of both atoms' shortest: Mo–O 6.1 per nm² at 2.04–2.44 Å, Mo–La 1.2 per nm² at 2.66 Å, Mo–Hf 1.2 per nm² at 3.09 Å", "structure": {"cell_A": [[7.592, 0.0, 0.0], [0.0, 10.736, 0.0], [0.0, 0.0, 46.08]], "symbols": "O O La Hf O O La La Hf Hf O O O O O O O O O O La La Hf Hf O O O O La La Hf Hf O O O O O O O O O O La La Hf Hf O O O O La La Hf Hf O O O O O O O O O O La La Hf Hf O O O O La La Hf Hf O O O O O O O O O O La La Hf Hf O O O O La La Hf Hf O O O O O O O O La Hf O O Mo Mo Mo Mo Mo Mo Mo Mo Mo Mo Mo Mo Mo Mo Mo Mo Mo Mo Mo Mo Mo Mo Mo Mo Mo Mo Mo Mo Mo Mo Mo Mo Mo Mo Mo Mo Mo Mo Mo Mo Mo Mo Mo Mo Mo Mo Mo Mo Mo Mo Mo Mo Mo Mo Mo Mo Mo Mo Mo Mo Mo Mo Mo Mo Mo Mo Mo Mo Mo Mo Mo Mo", "substrate_atoms": 110, "positions_from_the_learned_potential_A": [[5.9, 8.11, 6.82], [1.69, 8.11, 6.82], [3.79, 9.57, 7.03], [7.59, 9.23, 7.16], [1.48, 0.01, 7.38], [6.12, 0.01, 7.38], [1.92, 6.7, 8.79], [5.67, 6.7, 8.79], [1.8, 1.2, 8.98], [5.79, 1.2, 8.98], [3.79, 8.3, 8.85], [0.0, 5.51, 8.93], [0.0, 2.12, 8.91], [3.8, 0.72, 8.66], [0.0, 8.55, 8.97], [3.8, 5.18, 8.9], [1.58, 10.7, 10.48], [2.26, 2.7, 10.35], [5.34, 2.7, 10.34], [6.01, 10.7, 10.48], [7.59, 4.04, 10.65], [3.8, 9.26, 10.89], [7.59, 9.32, 10.87], [3.79, 4.1, 10.67], [6.01, 8.07, 11.16], [5.35, 5.36, 11.17], [2.24, 5.36, 11.17], [1.58, 8.07, 11.16], [5.69, 1.34, 12.69], [1.9, 1.34, 12.69], [5.69, 6.71, 12.69], [1.9, 6.71, 12.69], [7.59, 2.68, 12.69], [3.8, 10.74, 12.69], [3.8, 7.57, 12.69], [0.0, 5.85, 12.69], [3.8, 3.16, 12.69], [0.0, 10.26, 12.69], [5.35, 5.37, 14.25], [6.03, 8.05, 14.25], [1.56, 8.05, 14.25], [2.24, 5.37, 14.25], [3.8, 9.39, 14.59], [0.0, 4.03, 14.59], [3.8, 4.03, 14.59], [0.0, 9.39, 14.59], [2.24, 2.68, 14.93], [1.56, 10.74, 14.93], [6.03, 10.74, 14.93], [5.35, 2.68, 14.93], [1.9, 6.71, 16.49], [5.69, 6.71, 16.49], [1.9, 1.34, 16.49], [5.69, 1.34, 16.49], [3.8, 8.05, 16.49], [0.0, 5.37, 16.49], [0.0, 2.2, 16.49], [3.8, 0.48, 16.49], [0.0, 8.53, 16.49], [3.8, 4.89, 16.49], [1.56, 0.0, 18.05], [2.24, 2.68, 18.05], [5.35, 2.68, 18.05], [6.03, 0.0, 18.05], [0.0, 4.03, 18.39], [3.8, 9.39, 18.39], [0.0, 9.39, 18.39], [3.8, 4.03, 18.39], [6.03, 8.05, 18.73], [5.35, 5.37, 18.73], [2.24, 5.37, 18.73], [1.56, 8.05, 18.73], [5.68, 1.4, 20.24], [1.92, 1.4, 20.24], [5.71, 6.67, 20.26], [1.88, 6.68, 20.26], [7.59, 2.7, 20.31], [3.8, 10.73, 20.31], [3.79, 7.54, 20.26], [7.59, 5.83, 20.27], [3.81, 3.19, 20.31], [0.03, 10.33, 20.31], [5.34, 5.4, 21.86], [6.05, 8.18, 21.62], [1.57, 8.07, 21.83], [2.23, 5.37, 21.83], [3.86, 9.15, 22.05], [7.58, 4.1, 22.27], [3.8, 4.12, 22.29], [0.01, 9.34, 22.12], [2.23, 2.71, 22.56], [1.62, 10.69, 22.65], [6.0, 0.0, 22.63], [5.38, 2.75, 22.59], [1.94, 6.62, 24.18], [5.62, 6.45, 24.53], [1.83, 1.35, 23.99], [5.79, 1.37, 24.01], [3.92, 8.11, 24.1], [7.59, 5.49, 24.04], [0.02, 2.23, 24.1], [3.8, 1.05, 24.43], [7.43, 8.51, 23.99], [3.75, 5.03, 24.12], [1.52, 0.11, 25.71], [6.15, 0.18, 25.72], [3.75, 9.73, 25.76], [0.02, 9.41, 25.75], [6.25, 7.87, 26.44], [1.67, 8.16, 26.04], [5.19, 2.69, 39.26], [3.93, 1.8, 37.09], [5.19, 2.69, 34.85], [3.92, 1.8, 32.61], [5.21, 2.67, 30.29], [3.91, 1.84, 28.21], [5.19, 5.38, 39.26], [3.93, 4.48, 37.09], [5.19, 5.38, 34.85], [3.93, 4.47, 32.59], [5.23, 5.35, 30.32], [3.93, 4.47, 28.13], [0.13, 4.48, 39.26], [6.46, 3.59, 37.09], [0.13, 4.48, 34.85], [6.45, 3.58, 32.6], [0.13, 4.49, 30.33], [6.44, 3.57, 28.1], [2.66, 3.59, 39.26], [1.4, 2.69, 37.09], [2.66, 3.59, 34.85], [1.39, 2.7, 32.6], [2.67, 3.6, 30.34], [1.34, 2.69, 28.17], [5.19, 8.06, 39.26], [3.93, 7.17, 37.09], [5.19, 8.06, 34.85], [3.93, 7.15, 32.62], [5.22, 8.03, 30.42], [3.91, 7.1, 28.29], [0.13, 7.16, 39.26], [6.46, 6.27, 37.09], [0.13, 7.17, 34.85], [6.46, 6.26, 32.6], [0.13, 7.16, 30.34], [6.5, 6.29, 28.06], [2.66, 6.27, 39.26], [1.4, 5.38, 37.09], [2.66, 6.27, 34.85], [1.39, 5.37, 32.61], [2.67, 6.28, 30.35], [1.34, 5.35, 28.2], [5.19, 0.01, 39.26], [3.93, 9.85, 37.09], [5.19, 0.01, 34.85], [3.92, 9.85, 32.62], [5.21, 0.03, 30.4], [3.88, 9.87, 28.45], [0.13, 9.85, 39.26], [6.46, 8.96, 37.09], [0.13, 9.85, 34.85], [6.46, 8.95, 32.62], [0.14, 9.87, 30.31], [6.39, 8.9, 28.27], [2.66, 8.95, 39.26], [1.4, 8.06, 37.09], [2.66, 8.95, 34.85], [1.38, 8.06, 32.62], [2.62, 8.96, 30.42], [1.54, 8.0, 28.03], [0.13, 1.8, 39.26], [6.46, 0.9, 37.09], [0.13, 1.8, 34.85], [6.46, 0.91, 32.6], [0.12, 1.81, 30.3], [6.35, 0.81, 27.88], [2.66, 0.9, 39.26], [1.4, 0.01, 37.09], [2.66, 0.9, 34.85], [1.38, 0.02, 32.61], [2.63, 0.94, 30.39], [1.36, 0.11, 28.08]], "relaxed_positions_A": [[5.9, 8.11, 6.82], [1.69, 8.11, 6.82], [3.79, 9.57, 7.03], [7.59, 9.23, 7.16], [1.48, 0.01, 7.38], [6.12, 0.01, 7.38], [1.92, 6.7, 8.79], [5.67, 6.7, 8.79], [1.8, 1.2, 8.98], [5.79, 1.2, 8.98], [3.79, 8.3, 8.85], [0.0, 5.51, 8.93], [0.0, 2.12, 8.91], [3.8, 0.72, 8.66], [0.0, 8.55, 8.97], [3.8, 5.18, 8.9], [1.58, 10.7, 10.48], [2.26, 2.7, 10.35], [5.34, 2.7, 10.34], [6.01, 10.7, 10.48], [7.59, 4.04, 10.65], [3.8, 9.26, 10.89], [7.59, 9.32, 10.87], [3.79, 4.1, 10.67], [6.01, 8.07, 11.16], [5.35, 5.36, 11.17], [2.24, 5.36, 11.17], [1.58, 8.07, 11.16], [5.69, 1.34, 12.69], [1.9, 1.34, 12.69], [5.69, 6.71, 12.69], [1.9, 6.71, 12.69], [7.59, 2.68, 12.69], [3.8, 10.74, 12.69], [3.8, 7.57, 12.69], [0.0, 5.85, 12.69], [3.8, 3.16, 12.69], [0.0, 10.26, 12.69], [5.35, 5.37, 14.25], [6.03, 8.05, 14.25], [1.56, 8.05, 14.25], [2.24, 5.37, 14.25], [3.8, 9.39, 14.59], [0.0, 4.03, 14.59], [3.8, 4.03, 14.59], [0.0, 9.39, 14.59], [2.24, 2.68, 14.93], [1.56, 10.74, 14.93], [6.03, 10.74, 14.93], [5.35, 2.68, 14.93], [1.9, 6.71, 16.49], [5.69, 6.71, 16.49], [1.9, 1.34, 16.49], [5.69, 1.34, 16.49], [3.8, 8.05, 16.49], [0.0, 5.37, 16.49], [0.0, 2.2, 16.49], [3.8, 0.48, 16.49], [0.0, 8.53, 16.49], [3.8, 4.89, 16.49], [1.56, 0.0, 18.05], [2.24, 2.68, 18.05], [5.35, 2.68, 18.05], [6.03, 0.0, 18.05], [0.0, 4.03, 18.39], [3.8, 9.39, 18.39], [0.0, 9.39, 18.39], [3.8, 4.03, 18.39], [6.03, 8.05, 18.73], [5.35, 5.37, 18.73], [2.24, 5.37, 18.73], [1.56, 8.05, 18.73], [5.67, 1.4, 20.27], [1.92, 1.4, 20.28], [5.71, 6.67, 20.28], [1.88, 6.68, 20.28], [7.59, 2.7, 20.3], [3.8, 10.73, 20.31], [3.79, 7.54, 20.27], [7.59, 5.84, 20.26], [3.8, 3.18, 20.31], [0.03, 10.32, 20.3], [5.34, 5.39, 21.85], [6.05, 8.17, 21.63], [1.58, 8.06, 21.83], [2.23, 5.37, 21.83], [3.87, 9.16, 22.07], [7.58, 4.09, 22.29], [3.8, 4.12, 22.29], [0.01, 9.34, 22.12], [2.23, 2.71, 22.55], [1.6, 10.71, 22.63], [6.01, 0.0, 22.6], [5.37, 2.74, 22.57], [1.94, 6.62, 24.21], [5.62, 6.44, 24.54], [1.82, 1.34, 23.99], [5.78, 1.35, 23.99], [3.92, 8.11, 24.12], [7.59, 5.5, 24.03], [0.01, 2.22, 24.08], [3.81, 0.96, 24.36], [7.43, 8.54, 24.0], [3.75, 5.04, 24.11], [1.5, 0.11, 25.7], [6.16, 0.19, 25.7], [3.74, 9.73, 25.79], [0.01, 9.41, 25.77], [6.24, 7.88, 26.45], [1.68, 8.18, 26.04], [5.19, 2.7, 39.33], [3.92, 1.81, 37.16], [5.19, 2.7, 34.91], [3.92, 1.81, 32.66], [5.19, 2.69, 30.35], [3.91, 1.84, 28.25], [5.19, 5.39, 39.33], [3.92, 4.5, 37.16], [5.19, 5.39, 34.91], [3.92, 4.49, 32.65], [5.19, 5.36, 30.4], [3.94, 4.49, 28.15], [0.12, 4.49, 39.33], [6.45, 3.6, 37.16], [0.12, 4.49, 34.91], [6.45, 3.59, 32.65], [0.11, 4.5, 30.38], [6.44, 3.61, 28.19], [2.65, 3.6, 39.33], [1.39, 2.71, 37.16], [2.65, 3.6, 34.91], [1.39, 2.71, 32.66], [2.66, 3.6, 30.39], [1.37, 2.73, 28.19], [5.19, 8.07, 39.33], [3.92, 7.18, 37.16], [5.19, 8.07, 34.91], [3.93, 7.17, 32.67], [5.21, 8.04, 30.46], [3.94, 7.12, 28.32], [0.12, 7.18, 39.33], [6.45, 6.28, 37.16], [0.12, 7.18, 34.91], [6.46, 6.28, 32.66], [0.12, 7.17, 30.4], [6.51, 6.31, 28.08], [2.65, 6.28, 39.33], [1.39, 5.39, 37.16], [2.65, 6.28, 34.91], [1.39, 5.38, 32.66], [2.65, 6.28, 30.4], [1.37, 5.39, 28.26], [5.19, 0.02, 39.33], [3.92, 9.86, 37.16], [5.19, 0.02, 34.91], [3.92, 9.87, 32.67], [5.21, 0.04, 30.44], [3.89, 9.87, 28.44], [0.12, 9.86, 39.33], [6.45, 8.97, 37.16], [0.12, 9.86, 34.91], [6.45, 8.97, 32.67], [0.15, 9.88, 30.36], [6.39, 8.92, 28.32], [2.65, 8.97, 39.33], [1.39, 8.07, 37.16], [2.65, 8.97, 34.91], [1.39, 8.07, 32.66], [2.64, 8.97, 30.46], [1.54, 8.02, 28.07], [0.12, 1.81, 39.33], [6.45, 0.92, 37.16], [0.12, 1.81, 34.91], [6.46, 0.92, 32.65], [0.12, 1.81, 30.36], [6.35, 0.86, 27.93], [2.65, 0.91, 39.33], [1.39, 0.02, 37.16], [2.65, 0.92, 34.91], [1.38, 0.03, 32.65], [2.63, 0.95, 30.42], [1.37, 0.12, 28.14]], "largest_force_eV_per_A": 0.066}, "notes_on_the_results": {"known_limit": "Against measurements of liquid metals on crystals with a gap, this method's works of separation did worse than predicting no change. They are those of ideal, clean faces, and can be many times the measured ones, above all on diamond, SiC and nitrides. Our DFT code often warns that a k-mesh, which is shifted off Γ, lacks the crystal's symmetry. For 107 bulk crystals with that warning, the HSE06 gaps were within 0.1 eV of VASP's. Its effect on the slabs is untested. ", "warnings": ["La₂Hf₂O₇'s bare levels, and so the dipole, are those of its partly filled plane, and may be far from a real surface's. So may the line-up, where the crystals hardly bond."]}, "run_times": ["structure search with the learned potential PET-MAD and D3 (182 atoms): 254 s on 16 vCPUs (AMD EPYC).", "r²SCAN+rVV10 potentials and edges of a bulk crystal in our DFT code (22 atoms): 9 s on 16 vCPUs (AMD EPYC).", "HSE06 band edges of a bulk crystal in our DFT code (22 atoms): 20 s on 60 vCPUs (AMD EPYC).", "r²SCAN+rVV10 relaxation of a slab in our DFT code, 3 runs (72 to 182 atoms): 68 to 724 s each on 16 vCPUs (AMD EPYC, Intel Xeon).", "r²SCAN+rVV10 single point of a slab in our DFT code (182 atoms): 297 s on 60 vCPUs (AMD EPYC).", "r²SCAN+rVV10 single point of a slab in our DFT code, 2 runs (72 to 110 atoms): 108 to 152 s each on 16 vCPUs (AMD EPYC, Intel Xeon)."]}